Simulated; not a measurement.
{"formula": "Eu3SbO6", "space_group": "R-3", "property": "magnetic ground state among collinear orders", "method": {"name": "r²SCAN", "program": "dft", "known_error": "On compounds whose moments are Eu's in our tests, it told rightly whether a magnet has a net moment or is an antiferromagnet in 40 of 65, gave a net moment to 25 of the 51 antiferromagnets, and gave moments to all 6 that have no magnetic order. Its competing phases and elements may have used any of our builds. Put on one zero, their energies agreed within 0.13 meV per atom in nine of ten, but about one magnetic run in fifty ended in another state."}, "notes": ["The moments are spins alone, and a site's is that within a sphere whose radius is about 0.4 of its atom's shortest bond.", "A label such as O1 counts that element's sites, in the structure's order.", "The values with spin–orbit coupling rest on a further run, with no atom moved and the spins started along c. All the others leave it out.", "The polarisation is averaged over about 0.1 eV.", "r²SCAN can make the volume of a compound of divalent Eu 5% too small.", "r²SCAN can choose the wrong magnetic order in a metal."], "caution": "Some of these results are doubtful; see the notes after them.", "structure": {"cell": {"a": 9.769, "c": 11.374}, "sites": [["Eu", "18f", 0.0379, 0.268, 0.2084], ["Sb", "3a", 0, 0, 0], ["Sb", "3b", 0, 0, 0.5], ["O", "18f", 0.0257, 0.1757, 0.8944], ["O", "18f", 0.0288, 0.1879, 0.4058]], "relaxed_in": "r²SCAN", "starting_structure": "a guess, made by putting other elements into another crystal's structure, and relaxing or resizing it with learned potentials"}, "values": {"magnetic_order": "ferromagnetic", "kind_of_order_is_decided_in_this_method": true, "net_moment_μB_per_formula_unit": 20.0, "magnetisation_T": 1.49, "site_moments_μB": {"Eu": 6.44, "O1": -0.04, "O2": -0.04}, "spin_polarisation_at_fermi_level_percent": 100, "whole_band_gap_of_the_insulating_spin_eV": 3.96, "with_spin_orbit": {"sizes_of_spin_moments_μB": {"Eu": 6.41}, "net_spin_moment_μB_per_formula_unit": 19.93}, "without_it_on_the_same_k_points": {"sizes_of_spin_moments_μB": {"Eu": 6.44}, "net_spin_moment_μB_per_formula_unit": 20.0}, "list_of_orders": [{"order": "parallel spins", "energy_meV_per_magnetic_atom": 0}, {"order": "spins opposed in half of the Eu–Eu pairs at 3.59 Å and none at 3.63 Å", "energy_meV_per_magnetic_atom": 6.5}, {"order": "spins opposed in none of the Eu–Eu pairs at 3.59 Å and 2/3 at 3.63 Å", "energy_meV_per_magnetic_atom": 6.7}, {"order": "spins opposed in 2/3 of the Eu–Eu pairs at 3.59 Å and none at 3.63 Å", "energy_meV_per_magnetic_atom": 7.1}, {"order": "spins opposed in all of the Eu–Eu pairs at 3.59 Å and 1/3 at 3.63 Å", "energy_meV_per_magnetic_atom": 15.1}]}, "ground_state": {"method": "r²SCAN", "program": "dft", "energy_above_hull_meV_per_atom": 2}, "notes_on_the_results": {"notes": ["By their coarse meshes of k-points, the list's energies can be several meV off.", "This is the lowest state found from nine collinear starts. The list's distances and energies, per Eu, are from rougher runs with fewer k-points, on the structure relaxed from parallel spins. With the two compared states relaxed and with the full k-points, the best other state (spins opposed in none of the pairs at 3.59 Å and 2/3 at 3.63 Å) lies 6.0 meV per Eu higher. The list leaves out further states, from +8.8 up.", "It is a half-metal, with its gap in the minority spin. r²SCAN puts europium's filled 4f states too high, which often closes a gap, and then makes its magnetic order and spin polarisation unreliable. In that functional the crystal's electrons nearly fill whole bands, so the real one may well be a semiconductor."]}}